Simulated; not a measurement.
{"formula": "Cu3Cr4S8", "space_group": "R3m", "property": "magnetocrystalline anisotropy and orbital moments", "method": {"name": "r²SCAN with spin–orbit coupling, in the projected form, by second variation, summed by tetrahedra, without the spins' canting", "program": "dft", "known_error": "On 20 ferromagnetic metals in our tests, given their measured structures and orders, it had the measured easy direction for 16 and the anisotropy constant within a factor of two for 10, but another order can reverse its sign. r²SCAN has no unique form for spins that can tilt. On 60 random magnets with small cells, in the DFT code but with smearing, older PAW data and coarser k-meshes, the spin–orbit part in its multicollinear form, which we trust less, differed from the projected form's by a median of 21%, and had the other sign for 6."}, "notes": ["These values belong to the calculated collinear order, which may well not be the real one, and another order would have others.", "The anisotropy is for 0 K, and includes the dipolar energy. We haven't tested the orbital moments against measurements.", "An element's sites are numbered as they come in the structure.", "The remaining notes are on the crystal's structure and ground state.", "Without a U, r²SCAN can turn an insulating sulfide or selenide with moments into a metal, as r²SCAN did GaV₄S₈ in our tests, though most such metals had no gap in HSE06 either.", "r²SCAN can give a metal moments that are too large, or that the real one lacks, and can choose the wrong order."], "structure": {"cell": {"a": 7.003, "c": 18.037}, "sites": [["Cu", "9b", 0.1654, 0.8346, 0], ["Cr", "3a", 0, 0, 0.8053], ["Cr", "9b", 0.1729, 0.8271, 0.1466], ["S", "3a", 0, 0, 0.0642], ["S", "3a", 0, 0, 0.5515], ["S", "9b", 0.1659, 0.8341, 0.3989], ["S", "9b", 0.1654, 0.8346, 0.8783]], "relaxed_in": "r²SCAN", "starting_structure": "a guess, made by putting other elements into another crystal's structure, and relaxing or resizing it with learned potentials"}, "values": {"anisotropy_constant_MJ_per_m3": -0.16, "anisotropy_energy_meV_per_magnetic_atom": -0.066, "easy_plane_at_right_angles_to": "c", "direction_is_clear_of_the_k_point_error": true, "field_that_turns_it_out_of_the_plane_T": 0.82, "spin_magnetisation_T": 0.5, "orbital_moments_μB": {"spins along c": {"Cu": 0.009, "Cr1": -0.017, "Cr2": -0.016, "S1": -0.001}, "spins along a": {"Cu": 0.014, "Cr1": -0.017, "Cr2": -0.017, "S1": -0.002}}}, "ground_state": {"method": "r²SCAN", "program": "dft", "energy_above_hull_meV_per_atom": 34, "magnetic_order": "ferromagnetic"}, "notes_on_the_results": {"notes": ["Spin–orbit coupling is added to the collinear state by second variation. In r²SCAN the spin moments within atomic spheres are Cu −0.10, Cr1 2.75, Cr2 2.69, S1 −0.08, S2 −0.12, S3 −0.08, S4 −0.10 μB.", "The spins lie in the plane at right angles to c. Along c they cost 0.066 meV per magnetic atom more, so K = −0.165 MJ/m³, to within about 0.022 from the k-points and how they are summed.", "In meV per magnetic atom, the energy along a less that along c is made of −0.022 from spin–orbit coupling in second variation with smearing, +0.002 from removing the smearing and −0.045 from the dipolar fields between the atoms (without a sample's shape). Half the change in each element's spin–orbit energy is Cu −0.026, Cr −0.005, S +0.010. That splits what two elements cause together equally between them, and would add up to the first part if second order were exact.", "Orbital moments are means over a site's atoms, projected on orthogonalised (Löwdin) atomic orbitals, in second variation, and positive where parallel to the atom's spin.", "As a magnet it has no easy axis, and so no magnetic hardness.", "The dipolar part is summed over the spin density of the run without spin–orbit coupling. It leaves out each atom's field on itself, taking an atom to be all the points that lie nearest to it.", "In its projected form, r²SCAN sees the spin density only along the direction that is being tested, so a tilt of the spins away from that direction has no exchange field. Symmetry lets the spins cant when they lie along some of these directions. The projected form leaves out the energy of that canting, which can exceed the whole anisotropy, and reverse its sign.", "The finest k-mesh has 1,568 points. The directions' energies are summed on it by tetrahedra, which have no smearing but converge more slowly with the k-mesh. The density, the spin and orbital moments and the elements' shares have a Gaussian smearing of 0.1 eV. The PAW data and the cutoff, of 528 eV, are the defaults of the DFT code."]}, "run_times": {"this_property": ["r²SCAN single point (15 atoms, 196 k-points, spin-polarised): 47 s on 4 vCPUs (Intel Xeon).", "NumPy and SciPy, dipolar sum over the spin density: 13 s on 4 vCPUs (Intel Xeon).", "r²SCAN single point with force-theorem magnetic anisotropy, continued from the converged state (15 atoms, 196 k-points, 1,568-point k-mesh for the non-self-consistent bands, spin-polarised): 6.8 min on 4 vCPUs (Intel Xeon).", "Together these used 31 vCPU-minutes."]}}